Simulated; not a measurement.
{"material": "P6₃/mmc AgCoO₂(10-10) on F-43m BeTe(110)", "family": "junctions of semiconductors and insulators", "design": {"substrate": "BeTe", "film": "AgCoO2", "fit": 1}, "method": "One abrupt interface between two stoichiometric slabs in vacuum, at 0 K, with the film strained to the substrate. Indices are on the axes of each space group's standard setting. Each crystal was relaxed beforehand in r²SCAN+rVV10 in VASP. The learned potential PET-MAD ranked its faces and endings, and with D3 chose the arrangement, and but for magnetic metals and some other magnets set the film's thinning and inner displacements and each slab's far face, which DFT holds as they are. r²SCAN+rVV10 in our DFT code (PAW, 480 eV, dipole correction) relaxed up to 6 Å on each side of the interface, and the same atoms of each slab alone, for up to three pairs of endings. The values are those of the pair with the highest work of separation less the cost of its two cuts, which is the potential's less what the bare slabs gain in DFT. Band edges are those of the unstrained bulk crystals in HSE06, plus any spin–orbit shift from r²SCAN in VASP, lined up by the atoms' potentials in each slab's middle, and followed to the interface along any field there.", "check_against_measurements": {"summary": "The valence offsets were compared with published measurements on 103 pairs, whatever face was measured, and the conduction offsets on 40, many of them derived from measured gaps. They were 0.91 and 0.93 eV off (root mean square). Half of the valence offsets were within 0.38 eV, but 19 missed by over 1 eV, and the worst by 3.9 eV. Sorted afterwards, those with a face that is said to be made neutral by a partly filled plane, or with a warning of a field, did no better than predicting no change, and those with a gap of over 6 eV were about 1.2 eV off. The work and the dipole are unchecked. About a fifth of the library was added after this comparison: most of its magnets, ordered alloys and semimetals, every crystal of over 24 atoms, and those with Pr, Nd or a noble gas.", "properties": {"valence offset": {"bar": "missed, with a mean error in a change of 0.92 eV, against a bar of 0.35 and 1.76 for predicting no change", "least_change_taken_as_resolved": "0.95 eV"}, "conduction offset": {"bar": "missed, with a mean error in a change of 0.70 eV, against a bar of 0.35 and 1.42 for predicting no change", "least_change_taken_as_resolved": "0.95 eV"}}}, "known_limit": "Our DFT code often warns that a k-mesh, which is shifted off Γ, lacks the crystal's symmetry. For 107 bulk crystals with that warning, the HSE06 gaps were within 0.1 eV of VASP's. Its effect on the slabs is untested.", "warnings": ["Nothing tests how far the two crystals would react in time, or whether this interface could be grown. Other faces, endings or oxygen contents can give very different values."], "substrate": {"formula": "BeTe", "space_group": "F-43m", "lattice_lengths_A": [5.645, 5.645, 5.645], "face": "(110)", "cells_in_the_ending": 1, "outer_planes_before_relaxing": "BeTe, BeTe at 2.0 Å", "on_the_relaxed_bare_face": "each element's outermost atom lies at a depth of 0.0 Å for Te and 0.6 Å for Be", "hse06_gap_eV": 2.38, "r2scan_rvv10_gap_without_spin_orbit_coupling_eV": 2.3, "spin_orbit_coupling_included": true, "bare_ionisation_energy_eV": 5.42, "bare_electron_affinity_eV": 3.03}, "film": {"formula": "AgCoO2", "space_group": "P6_3/mmc", "lattice_lengths_A": [2.853, 2.853, 12.242], "face": "(10-10)", "cells_in_the_ending": 1, "outer_planes_before_relaxing": "AgO₂, Co₂ at 0.8 Å, AgO₂ at 1.6 Å, AgO₂ at 2.5 Å", "on_the_relaxed_bare_face": "each element's outermost atom lies at a depth of 0.0 Å for Ag, 0.1 Å for O and 1.0 Å for Co", "note": "The lattice lengths are the unstrained crystal's, and the bare levels the strained film's.", "hse06_gap_eV": 2.8, "r2scan_rvv10_gap_without_spin_orbit_coupling_eV": 1.12, "spin_orbit_coupling_included": true, "bare_ionisation_energy_eV": 6.7, "bare_electron_affinity_eV": 3.91}, "fit": "2 cells of AgCoO₂(10-10) on 3 of BeTe(110), with [1-210] along [001], in 67.6 Å² and 204 atoms; the film is strained by −1.1% and −2.2% in the plane and +1.3% along its normal", "values": {"valence_offset_eV": -1.55, "conduction_offset_eV": -1.14, "work_of_separation_J_per_m2": 0.95, "shortest_distance_across_A": 1.57, "interface_dipole_eV": -0.26, "alignment": "staggered (type II), with the lower conduction edge in AgCoO₂ and the higher valence edge in BeTe"}, "standard_errors": {}, "definitions": {"valence_offset_eV": "The film's valence edge less the substrate's.", "conduction_offset_eV": "The film's conduction edge less the substrate's.", "work_of_separation_J_per_m2": "The energy to part the interface into two relaxed slabs, with the film still strained.", "shortest_distance_across_A": "The shortest distance between an atom of the substrate and one of the film.", "interface_dipole_eV": "How far joining raises the film's levels against the substrate's, from where a common vacuum level puts them."}, "search": ["the learned potential PET-MAD, with D3's dispersion, relaxed 32 placings, and has a work of separation of 0.97 J/m² for this one", "BeTe ends, before relaxing and in one cell of its face, in BeTe, BeTe at 2.0 Å", "AgCoO₂ ends, before relaxing and in one cell of its face, in AgO₂, Co₂ at 0.8 Å, AgO₂ at 1.6 Å, AgO₂ at 2.5 Å"], "other_endings": [], "bonding": "shortest distance across 1.57 Å (O–Be, the film's atom first); contacts within 1.17 times their covalent radii and 0.7 Å of both atoms' shortest: O–Be 3.0 per nm² at 1.57 Å, Co–Te 3.0 per nm² at 2.69 Å, Ag–Te 3.0 per nm² at 2.74–2.86 Å", "structure": {"cell_A": [[0.0, 5.645, 0.0], [-11.975, 0.0, 0.0], [0.0, 0.0, 56.0]], "symbols": "Be Te Be Te Be Te Be Te Be Te Be Te Be Te Be Te Be Te Be Te Be Te Be Te Be Te Be Te Be Te Be Te Be Te Be Te Be Te Be Te Be Te Be Te Be Te Be Te Be Te Be Te Be Te Be Te Be Te Be Te Ag O O Co Co Ag O O Ag O O Co Co Ag O O Ag O O Co Co Ag O O Ag O O Co Co Ag O O Ag O O Co Co Ag O O Ag O O Co Co Ag O O Ag O O Co Co Ag O O Ag O O Co Co Ag O O Ag O O Co Co Ag O O Ag O O Co Co Ag O O Ag O O Co Co Ag O O Ag O O Co Co Ag O O Ag O O Co Co Ag O O Ag O O Co Co Ag O O Ag O O Co Co Ag O O Ag O O Co Co Ag O O Ag O O Co Co Ag O O Ag O O Co Co Ag O O", "substrate_atoms": 60, "positions_from_the_learned_potential_A": [[-5.98, 2.41, 7.87], [-7.98, 1.3, 7.22], [-7.98, 0.01, 9.31], [-5.98, 4.24, 9.39], [-5.99, 2.81, 11.38], [-7.98, 1.4, 11.35], [-7.98, 0.0, 13.35], [-5.99, 4.23, 13.35], [-5.99, 2.82, 15.34], [-7.98, 1.41, 15.34], [-7.98, 0.0, 17.34], [-5.99, 4.23, 17.34], [-5.99, 2.82, 19.34], [-7.98, 1.41, 19.34], [-7.99, 0.02, 21.37], [-5.99, 4.24, 21.26], [-5.99, 2.71, 23.17], [-8.02, 1.4, 23.4], [-8.07, 5.55, 25.44], [-5.99, 4.34, 24.85], [-1.99, 2.41, 7.87], [-3.99, 1.3, 7.22], [-3.99, 0.01, 9.31], [-1.99, 4.24, 9.39], [-1.99, 2.81, 11.38], [-3.99, 1.4, 11.35], [-3.99, 0.0, 13.35], [-2.0, 4.23, 13.35], [-2.0, 2.82, 15.34], [-3.99, 1.41, 15.34], [-3.99, 0.0, 17.34], [-2.0, 4.23, 17.34], [-2.0, 2.82, 19.34], [-3.99, 1.41, 19.34], [-3.99, 0.02, 21.37], [-2.0, 4.24, 21.33], [-2.02, 2.82, 23.31], [-3.95, 1.4, 23.4], [-3.9, 5.55, 25.45], [-1.89, 4.18, 25.34], [-9.97, 2.41, 7.87], [-11.97, 1.3, 7.22], [-11.97, 0.01, 9.31], [-9.98, 4.24, 9.39], [-9.98, 2.81, 11.38], [-11.97, 1.4, 11.35], [0.0, 0.0, 13.35], [-9.98, 4.23, 13.35], [-9.98, 2.82, 15.34], [-11.97, 1.41, 15.34], [-11.97, 0.0, 17.34], [-9.98, 4.23, 17.34], [-9.98, 2.82, 19.34], [0.0, 1.41, 19.34], [-11.97, 5.64, 21.3], [-9.97, 4.24, 21.33], [-9.95, 2.82, 23.32], [-11.97, 1.47, 23.25], [-11.97, 5.4, 24.83], [-10.08, 4.18, 25.34], [-11.96, 0.1, 48.78], [-2.05, 0.1, 48.67], [-9.89, 0.1, 48.68], [-2.88, 4.34, 47.84], [-9.07, 4.34, 47.85], [-5.97, 0.1, 47.11], [-3.92, 0.1, 47.06], [-8.03, 0.1, 47.06], [-11.96, 4.33, 46.26], [-2.07, 4.34, 46.19], [-9.88, 4.34, 46.19], [-3.0, 0.1, 45.37], [-8.94, 0.11, 45.38], [-5.97, 4.33, 44.57], [-3.92, 4.34, 44.53], [-8.02, 4.34, 44.54], [-11.96, 0.1, 43.75], [-2.04, 0.1, 43.73], [-9.9, 0.11, 43.73], [-2.98, 4.34, 42.89], [-8.96, 4.34, 42.89], [-5.97, 0.09, 42.05], [-3.92, 0.1, 42.05], [-8.03, 0.11, 42.05], [-11.96, 4.33, 41.23], [-2.04, 4.35, 41.23], [-9.9, 4.33, 41.23], [-2.98, 0.11, 40.39], [-8.96, 0.11, 40.39], [-5.97, 1.5, 39.55], [-3.92, 1.51, 39.54], [-8.03, 1.53, 39.55], [-11.96, 0.09, 38.73], [-2.04, 0.11, 38.73], [-9.9, 0.1, 38.73], [-2.98, 4.34, 37.89], [-8.96, 4.34, 37.89], [-5.97, 0.09, 37.05], [-3.92, 0.1, 37.04], [-8.03, 0.11, 37.05], [-11.96, 4.33, 36.22], [-2.04, 4.35, 36.23], [-9.9, 4.33, 36.23], [-2.98, 0.11, 35.38], [-8.96, 0.11, 35.39], [-5.97, 1.5, 34.55], [-3.92, 1.51, 34.54], [-8.03, 1.53, 34.54], [-11.96, 0.09, 33.72], [-2.04, 0.11, 33.73], [-9.9, 0.1, 33.73], [-2.98, 4.34, 32.88], [-8.96, 4.34, 32.89], [-5.97, 0.1, 32.07], [-3.91, 0.1, 32.04], [-8.03, 0.11, 32.04], [-11.96, 4.33, 31.19], [-2.04, 4.33, 31.23], [-9.91, 4.34, 31.24], [-2.95, 0.1, 30.39], [-8.99, 0.1, 30.39], [-5.98, 1.54, 29.64], [-3.89, 1.5, 29.58], [-8.06, 1.51, 29.58], [-11.96, 0.09, 28.63], [-2.02, 0.09, 28.7], [-9.94, 0.09, 28.71], [-2.99, 4.3, 27.87], [-8.97, 4.31, 27.88], [-5.98, 0.16, 27.28], [-3.87, 0.16, 26.99], [-8.09, 0.16, 26.98], [-11.96, 2.93, 48.78], [-2.05, 2.93, 48.67], [-9.89, 2.93, 48.68], [-2.88, 1.52, 47.84], [-9.07, 1.52, 47.85], [-5.97, 2.92, 47.11], [-3.92, 2.93, 47.06], [-8.03, 2.93, 47.06], [-11.96, 1.51, 46.26], [-2.07, 1.52, 46.19], [-9.88, 1.52, 46.19], [-3.0, 2.93, 45.37], [-8.94, 2.93, 45.38], [-5.97, 1.51, 44.57], [-3.92, 1.52, 44.53], [-8.02, 1.52, 44.54], [-11.96, 2.92, 43.75], [-2.04, 2.93, 43.73], [-9.9, 2.93, 43.73], [-2.98, 1.52, 42.89], [-8.96, 1.52, 42.89], [-5.97, 2.91, 42.05], [-3.92, 2.92, 42.05], [-8.03, 2.94, 42.05], [-11.96, 1.5, 41.23], [-2.04, 1.52, 41.23], [-9.9, 1.51, 41.23], [-2.98, 2.93, 40.39], [-8.96, 2.93, 40.39], [-5.97, 4.32, 39.55], [-3.92, 4.33, 39.54], [-8.03, 4.35, 39.55], [-11.96, 2.92, 38.73], [-2.04, 2.93, 38.73], [-9.9, 2.92, 38.73], [-2.98, 1.52, 37.89], [-8.96, 1.52, 37.89], [-5.97, 2.91, 37.05], [-3.92, 2.92, 37.04], [-8.03, 2.94, 37.05], [-11.96, 1.5, 36.22], [-2.04, 1.52, 36.23], [-9.9, 1.51, 36.23], [-2.98, 2.93, 35.38], [-8.96, 2.93, 35.39], [-5.97, 4.32, 34.55], [-3.92, 4.33, 34.54], [-8.03, 4.35, 34.54], [-11.96, 2.92, 33.72], [-2.04, 2.93, 33.73], [-9.9, 2.92, 33.73], [-2.98, 1.52, 32.88], [-8.96, 1.52, 32.89], [-5.97, 2.93, 32.08], [-3.92, 2.93, 32.04], [-8.03, 2.93, 32.04], [-11.96, 1.51, 31.19], [-2.03, 1.52, 31.23], [-9.91, 1.52, 31.24], [-2.97, 2.93, 30.4], [-8.98, 2.93, 30.4], [-5.98, 4.34, 29.62], [-3.9, 4.35, 29.54], [-8.05, 4.35, 29.55], [-11.96, 2.91, 28.64], [-2.04, 2.93, 28.74], [-9.91, 2.93, 28.74], [-3.01, 1.53, 27.94], [-8.95, 1.54, 27.94], [-5.98, 2.89, 27.19], [-3.91, 2.87, 27.14], [-8.05, 2.87, 27.14]], "relaxed_positions_A": [[-5.98, 2.41, 7.87], [-7.98, 1.3, 7.22], [-7.98, 0.01, 9.31], [-5.98, 4.24, 9.39], [-5.99, 2.81, 11.38], [-7.98, 1.4, 11.35], [-7.98, 0.0, 13.35], [-5.99, 4.23, 13.35], [-5.99, 2.82, 15.34], [-7.98, 1.41, 15.34], [-7.98, 0.0, 17.34], [-5.99, 4.23, 17.34], [-5.99, 2.82, 19.34], [-7.98, 1.41, 19.34], [-7.99, 0.02, 21.37], [-5.99, 4.24, 21.26], [-5.98, 2.72, 23.16], [-8.02, 1.41, 23.4], [-8.06, 5.56, 25.46], [-5.98, 4.36, 24.83], [-1.99, 2.41, 7.87], [-3.99, 1.3, 7.22], [-3.99, 0.01, 9.31], [-1.99, 4.24, 9.39], [-1.99, 2.81, 11.38], [-3.99, 1.4, 11.35], [-3.99, 0.0, 13.35], [-2.0, 4.23, 13.35], [-2.0, 2.82, 15.34], [-3.99, 1.41, 15.34], [-3.99, 0.0, 17.34], [-2.0, 4.23, 17.34], [-2.0, 2.82, 19.34], [-3.99, 1.41, 19.34], [-3.98, 0.02, 21.37], [-1.99, 4.24, 21.34], [-2.02, 2.82, 23.32], [-3.95, 1.41, 23.4], [-3.9, 5.56, 25.46], [-1.88, 4.17, 25.4], [-9.97, 2.41, 7.87], [-11.97, 1.3, 7.22], [-11.97, 0.01, 9.31], [-9.98, 4.24, 9.39], [-9.98, 2.81, 11.38], [-11.97, 1.4, 11.35], [0.0, 0.0, 13.35], [-9.98, 4.23, 13.35], [-9.98, 2.82, 15.34], [-11.97, 1.41, 15.34], [-11.97, 0.0, 17.34], [-9.98, 4.23, 17.34], [-9.98, 2.82, 19.34], [0.0, 1.41, 19.34], [-11.97, 5.63, 21.3], [-9.98, 4.24, 21.34], [-9.95, 2.82, 23.32], [-11.97, 1.46, 23.26], [-11.97, 5.43, 24.89], [-10.09, 4.17, 25.41], [-11.96, 0.1, 48.78], [-2.05, 0.1, 48.67], [-9.9, 0.1, 48.68], [-2.88, 4.33, 47.84], [-9.07, 4.33, 47.85], [-5.98, 0.1, 47.11], [-3.92, 0.1, 47.06], [-8.03, 0.1, 47.06], [-11.96, 4.33, 46.26], [-2.07, 4.33, 46.19], [-9.88, 4.34, 46.19], [-3.01, 0.1, 45.37], [-8.95, 0.1, 45.38], [-5.98, 4.33, 44.57], [-3.93, 4.33, 44.53], [-8.02, 4.34, 44.54], [-11.96, 0.1, 43.75], [-2.05, 0.1, 43.73], [-9.9, 0.1, 43.73], [-2.98, 4.34, 42.89], [-8.97, 4.34, 42.89], [-5.98, 0.09, 42.05], [-3.92, 0.1, 42.05], [-8.03, 0.11, 42.05], [-11.96, 4.32, 41.23], [-2.04, 4.34, 41.23], [-9.91, 4.33, 41.23], [-2.98, 0.1, 40.39], [-8.97, 0.1, 40.39], [-5.98, 1.5, 39.55], [-3.92, 1.51, 39.54], [-8.03, 1.52, 39.55], [-11.96, 0.09, 38.73], [-2.04, 0.11, 38.73], [-9.91, 0.1, 38.73], [-2.98, 4.34, 37.89], [-8.97, 4.34, 37.89], [-5.98, 0.09, 37.05], [-3.92, 0.1, 37.04], [-8.03, 0.11, 37.05], [-11.96, 4.32, 36.22], [-2.04, 4.34, 36.23], [-9.91, 4.33, 36.23], [-2.98, 0.1, 35.38], [-8.97, 0.1, 35.39], [-5.98, 1.5, 34.55], [-3.92, 1.51, 34.54], [-8.03, 1.52, 34.54], [-11.96, 0.09, 33.72], [-2.04, 0.11, 33.73], [-9.91, 0.1, 33.73], [-2.98, 4.34, 32.88], [-8.97, 4.34, 32.89], [-5.98, 0.1, 32.06], [-3.91, 0.1, 32.03], [-8.04, 0.1, 32.04], [-11.96, 4.33, 31.2], [-2.04, 4.33, 31.23], [-9.91, 4.33, 31.24], [-2.95, 0.09, 30.38], [-9.0, 0.09, 30.38], [-5.98, 1.55, 29.63], [-3.88, 1.49, 29.57], [-8.08, 1.49, 29.57], [-11.96, 0.09, 28.65], [-2.01, 0.09, 28.71], [-9.94, 0.09, 28.71], [-2.96, 4.3, 27.86], [-8.99, 4.31, 27.86], [-5.98, 0.18, 27.28], [-3.87, 0.16, 27.01], [-8.09, 0.16, 27.01], [-11.96, 2.92, 48.78], [-2.05, 2.92, 48.67], [-9.9, 2.92, 48.68], [-2.88, 1.51, 47.84], [-9.07, 1.51, 47.85], [-5.98, 2.92, 47.11], [-3.92, 2.92, 47.06], [-8.03, 2.92, 47.06], [-11.96, 1.51, 46.26], [-2.07, 1.51, 46.19], [-9.88, 1.51, 46.19], [-3.01, 2.92, 45.37], [-8.95, 2.93, 45.38], [-5.98, 1.51, 44.57], [-3.93, 1.51, 44.53], [-8.02, 1.51, 44.54], [-11.96, 2.92, 43.75], [-2.05, 2.92, 43.73], [-9.9, 2.92, 43.73], [-2.98, 1.51, 42.89], [-8.97, 1.51, 42.89], [-5.98, 2.91, 42.05], [-3.92, 2.92, 42.05], [-8.03, 2.93, 42.05], [-11.96, 1.5, 41.23], [-2.04, 1.52, 41.23], [-9.91, 1.51, 41.23], [-2.98, 2.92, 40.39], [-8.97, 2.93, 40.39], [-5.98, 4.32, 39.55], [-3.92, 4.33, 39.54], [-8.03, 4.34, 39.55], [-11.96, 2.91, 38.73], [-2.04, 2.93, 38.73], [-9.91, 2.92, 38.73], [-2.98, 1.51, 37.89], [-8.97, 1.51, 37.89], [-5.98, 2.91, 37.05], [-3.92, 2.92, 37.04], [-8.03, 2.93, 37.05], [-11.96, 1.5, 36.22], [-2.04, 1.52, 36.23], [-9.91, 1.51, 36.23], [-2.98, 2.92, 35.38], [-8.97, 2.93, 35.39], [-5.98, 4.32, 34.55], [-3.92, 4.33, 34.54], [-8.03, 4.34, 34.54], [-11.96, 2.91, 33.72], [-2.04, 2.93, 33.73], [-9.91, 2.92, 33.73], [-2.98, 1.51, 32.88], [-8.97, 1.51, 32.89], [-5.98, 2.93, 32.07], [-3.92, 2.92, 32.04], [-8.03, 2.92, 32.05], [-11.96, 1.51, 31.2], [-2.04, 1.52, 31.24], [-9.91, 1.52, 31.24], [-2.97, 2.93, 30.39], [-8.98, 2.93, 30.4], [-5.98, 4.33, 29.61], [-3.89, 4.35, 29.54], [-8.06, 4.35, 29.54], [-11.96, 2.92, 28.63], [-2.04, 2.93, 28.74], [-9.92, 2.93, 28.75], [-3.0, 1.54, 27.95], [-8.96, 1.54, 27.95], [-5.98, 2.91, 27.16], [-3.92, 2.87, 27.19], [-8.04, 2.87, 27.19]], "largest_force_eV_per_A": 0.042}, "run_times": ["structure search with the learned potential PET-MAD and D3 (204 atoms): 505 s on 16 vCPUs (AMD EPYC).", "r²SCAN+rVV10 potentials and edges of a bulk crystal in our DFT code, 2 runs (2 to 8 atoms): 4 s each on 16 vCPUs (AMD EPYC).", "HSE06 band edges of a bulk crystal in our DFT code, 2 runs (2 to 8 atoms): 6 to 9 s each on 16 vCPUs (AMD EPYC, Intel Xeon).", "r²SCAN+rVV10 relaxation of a slab in our DFT code, 3 runs (60 to 204 atoms): 42 to 1,033 s each on 16 vCPUs (AMD EPYC).", "r²SCAN+rVV10 single point of a slab in our DFT code, 3 runs (60 to 204 atoms): 31 to 275 s each on 16 vCPUs (AMD EPYC)."]}